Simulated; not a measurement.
{"formula": "BiAlGeO5", "space_group": "Pbam", "property": "Bader charges", "method": {"name": "r²SCAN, with Bader's analysis of the density", "program": "our DFT code", "known_error": "In our tests on over 100 crystals, our DFT code's and VASP's mean charges of an element differed by 0.01 e in the median, and by about 0.3 e at most, in perchlorates, where our DFT code's match a calculation with all the electrons."}, "notes": ["Sites are numbered by element in the order of the structure's list, and are given only where an element's atoms differ by 0.05 e or more.", "A Bader charge is not an oxidation state: in a salt it's usually smaller, and in an alloy it also counts how the atoms share the space.", "Our own script averages the atoms' charges, and gives any maximum of the density on a bond between two like atoms of a non-metal or metalloid to those atoms.", "The values leave out spin–orbit coupling.", "The remaining notes are on the crystal's structure and ground state.", "With spin–orbit coupling a gap in r²SCAN is usually too narrow, so it needn't be nearer the real one than the gap without."], "values": {"mean_charges_e": {"Bi": 2.04, "Al": 2.59, "Ge": 2.5, "O": -1.42}, "charges_of_unlike_sites_e": {"O1": -1.29, "O2": -1.52, "O3": -1.52, "O4": -1.39}, "mean_basin_volumes_Å3": {"Bi": 16.2, "Al": 3.2, "Ge": 7.2, "O": 12.6}}, "structure": {"cell": {"a": 7.456, "b": 8.382, "c": 5.747}, "sites": [["Bi", "4g", 0.1598, 0.3296, 0], ["Al", "4e", 0, 0, 0.2556], ["Ge", "4h", 0.121, 0.6425, 0.5], ["O", "4f", 0, 0.5, 0.2965], ["O", "4g", 0.1542, 0.0502, 0], ["O", "4h", 0.1527, 0.0744, 0.5], ["O", "8i", 0.1123, 0.7922, 0.2651]], "relaxed_in": "r²SCAN", "starting_structure": "a guess, made by putting other elements into another crystal's structure, and relaxing or resizing it with learned potentials"}, "ground_state": {"method": "r²SCAN", "program": "our DFT code", "energy_above_hull_meV_per_atom": 13, "magnetic_order": "none"}, "notes_on_the_results": {"notes": ["The remaining notes are on the crystal's structure and ground state.", "Without spin–orbit coupling, a wide gap in r²SCAN of an oxide of Bi is typically within about 10% of the measured edge of absorption."]}, "run_times": {"this_property": ["Our DFT code, r²SCAN single point with Bader charges (32 atoms, 120 k-points): 17 s on 16 vCPUs (AMD EPYC)."]}}